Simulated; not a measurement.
{"property": "local vibrational modes of a defect", "host": "fluorite CaF₂", "formula": "CaF2", "defect": "Y on a site of Ca paired with an interstitial H", "symbol": "Y_Ca–H_i", "charge": "0", "space_group_of_the_host": "Fm-3m", "series": ["Local modes of an interstitial H paired with another defect, in fluorite CaF₂", "Local modes of Y_Ca–H_i in fluorite CaF₂, by charge", "Local modes of Y_Ca–H_i(0) across hosts"], "method": "Every value is calculated by DFT, and not measured, in the plane-wave PAW program VASP 6.6.1, and is in the meta-GGA r²SCAN unless it's under another method's name. The cell has 72 sites, on the lattice of r²SCAN in our DFT code, with one mean-value k-point, a cutoff of 500 eV and the PAW files Ca_sv_GW, F_GW_new, H_GW and Y_sv. Each run began with a rough one in PBEsol. The form and spin that it starts from were the lowest at this charge in HSE06, in a search of many sites, shapes and spins in our DFT code, on an earlier build, in which this charge is stable for some Fermi levels. That leaves out states whose carrier spreads into the host's bands. Such a search misses a lower form in about 4% of cases. r²SCAN relaxed that start, and moved the light atom (H#1) by ±0.02 Å along three axes. The other force constants began as the perfect supercell's in r²SCAN, with guessed springs for new bonds. Those that a local mode needs were then calculated, by further moves along it, until at least 95% of it lay along calculated moves. That analysis is by our own code. To compare methods, the screened hybrid HSE06 and the GGAs PBEsol and RPBE were each set to relax the defect in that cell, and to move it there along the highest of those modes, up to three (only the highest of a degenerate set), allowing for a small change in their shape. All keep that one lattice. Each method's own would change its values. There is no dispersion term, spin–orbit coupling, temperature or zero-point expansion of the lattice.", "lab_check": "For modes of H, r²SCAN passed a check against 43 measured lines, mostly stretches, in Si, Ge, III–V and II–VI compounds and oxides. Taking the anharmonic fundamental where one is given, it was 3.3% off on average and 12% at worst, and its changes between defects in one host were 15% off, with the right sign in all 61 that were over 3%. Ten of those stretches have only a harmonic value, which was 5% too high on average. With the same anharmonic shifts, HSE06 was about 4% off (mostly too high), PBEsol 6% (mostly too low) and RPBE 3%. Over both H and heavier atoms, 45 isotope shifts were 4.6% off. Most of the measured lines were read in abstracts, reviews and tables, and no mode in a gap of the host's bands was among them.", "known_error": "In 95 defects in oxides, nitrides and other crystals with wide gaps, a cell of about twice this size changed local modes by 0.5% on average and 2.6% at most, but for one that relaxed otherwise. A 2×2×2 k-mesh changed those of about 120 defects by 0.2% on average and 3% at most. Harder PAW files at 950 eV changed 115 defects' modes by 0.5% on average and 7% at most. Moving every atom changed three defects' by at most 0.2%. A mode near a band's edge can count as local in one cell and not in another, and one can be missed if it's weakly localised, above all in a gap, or if it lies mostly on a displaced neighbour. Under 1,000 cm⁻¹ HSE06's values, which come from its forces, are now and then rough. ", "definitions": "A local mode here lies outside the perfect crystal's phonon bands (over 1% above their top, or in a gap and 2.5% clear of them), and has at least 30% of its kinetic energy on the light atoms and their neighbours. The defect's other atoms may have modes of their own, which are given apart, and only where they were calculated and lie over 2% above the bands. The point group is that of the atoms within about 3 Å of the defect, to 0.05 Å. Modes that it makes degenerate are given as one, at their mean, since the cell's shape and its k-points can split them, and can lower the point group too. Wavenumbers are harmonic unless they're called anharmonic, and are for each element's commonest isotope. Whether a mode shows in infrared absorption or Raman scattering isn't calculated. A light atom's force constants and own wavenumbers are with every other atom held, along its three principal axes, and aren't lines of a spectrum. Its quartiles are those of the wavenumbers among which its kinetic energy along that axis is shared once all atoms move. Inside the host's bands these are rough, since they rest mostly on the perfect crystal's force constants, and are no sharp lines. A small v is a vacancy.", "notes": ["In its shape's description a list of an atom's neighbours stops at twelve, so more can lie within its range of lengths."], "structure_in_r²SCAN": {"shape": "One Y lies on an 8-fold site of Ca, with 1 H at 2.21 Å and 8 F at 2.28 to 2.40 Å. One H lies between the sites, with 1 Y at 2.21 Å, 8 F at 2.35 to 2.63 Å and 3 Ca at 2.65 to 2.68 Å. Those two atoms are 2.21 Å apart.", "point_group": "C4v", "atoms_Å": {"H#1": "0.000 0.000 0.000", "Y#2": "0.001 2.212 -0.001", "F#3": "-1.449 1.183 1.430", "F#4": "1.451 1.181 1.436", "F#5": "1.440 1.185 -1.444", "F#6": "-1.443 1.188 -1.443", "F#7": "1.406 -1.698 -1.400", "F#8": "-1.414 -1.700 1.402", "F#9": "-1.415 -1.696 -1.419", "F#10": "1.409 -1.717 1.403", "Ca#11": "0.011 -0.319 2.628", "Ca#12": "-0.003 -0.302 -2.638", "Ca#13": "2.657 -0.314 0.002"}, "largest_force_left_eV/Å": 0.007}, "electrons_in_r²SCAN": {"net_spin_μB": 0, "least_gap_within_one_spin_at_the_k_point_eV": 4.85, "energies_of_other_net_spins_above_it_unrelaxed_eV": {"2 μB": 5.39}}, "top_of_the_host's_phonon_bands_in_r²SCAN": "440 cm⁻¹, from the force constants of a perfect cell of 120 sites. Those lack the long-range field of the longest longitudinal optical waves, which may lie higher, or in a gap. Without that field a gap among the optical bands can also close, and a mode in it then isn't listed.", "local_modes": [{"r²SCAN_wavenumber_cm⁻¹": 1075, "degeneracy": 1, "lies": "145% above the host's phonon bands", "motion": "It mainly stretches Y#2–H#1.", "shares_of_its_kinetic_energy": {"H#1": 0.97}, "moves_for_a_longest_of_1": {"H#1": "0.03 -1.00 -0.01"}, "changes_of_bonds_with_those_moves": {"H#1–Y#2": 1.0, "H#1–F#3": 0.54, "H#1–F#4": 0.5, "H#1–F#5": 0.49, "H#1–F#6": 0.52, "H#1–F#7": -0.68, "H#1–F#8": -0.64, "H#1–F#9": -0.65, "H#1–F#10": -0.67, "H#1–Ca#11": -0.11, "H#1–Ca#12": -0.13, "H#1–Ca#13": -0.14}, "direction_of_H#1's_move": "2° from a ⟨100⟩ direction", "isotopes_in_r²SCAN": [{"change": "D in place of H at H#1", "wavenumber_cm⁻¹": 774, "shift_cm⁻¹": -300.8, "ratio_of_H's_to_D's": 1.389}], "by_method_cm⁻¹": {"r²SCAN": 1075, "HSE06": 1068, "PBEsol": 1029, "RPBE": 1075}, "methods'_range_as_%_of_their_mean": 4.3}, {"r²SCAN_wavenumber_cm⁻¹": 1014, "degeneracy": 2, "split_in_this_cell_into_cm⁻¹": [1019, 1009], "lies": "131% above the host's phonon bands", "shares_of_its_kinetic_energy": {"H#1": 0.95}, "isotopes_in_r²SCAN": [{"change": "D in place of H at H#1", "wavenumber_cm⁻¹": 735, "shift_cm⁻¹": -278.7, "ratio_of_H's_to_D's": 1.379}], "by_method_cm⁻¹": {"r²SCAN": 1019, "HSE06": 1013, "PBEsol": 964, "RPBE": 1008}, "methods'_range_as_%_of_their_mean": 5.5}, {"r²SCAN_wavenumber_cm⁻¹": 454, "degeneracy": 1, "lies": "3% above the host's phonon bands, but so near them that the longest longitudinal optical waves, which the cell lacks, may reach it", "motion": "It's mostly a motion of other atoms, with under a tenth of its kinetic energy on H#1.", "shares_of_its_kinetic_energy": {"F#3": 0.18, "F#5": 0.13, "F#4": 0.09, "F#6": 0.09, "F#7": 0.05, "F#9": 0.03, "F#8": 0.03}, "moves_for_a_longest_of_1": {"H#1": "-0.04 0.40 0.02", "Y#2": "0.01 -0.08 -0.02", "F#3": "-0.65 0.32 0.69", "F#4": "0.46 0.23 0.49", "F#5": "0.56 0.27 -0.58", "F#6": "-0.45 0.21 -0.48", "F#7": "0.29 -0.27 -0.34", "F#8": "-0.23 -0.18 0.26", "F#9": "-0.23 -0.21 -0.26", "F#10": "0.17 -0.14 0.20", "Ca#11": "0.05 -0.03 -0.20", "Ca#12": "-0.03 0.02 0.18", "Ca#13": "-0.17 0.01 0.05"}, "changes_of_bonds_with_those_moves": {"H#1–Y#2": -0.48, "H#1–F#3": 0.74, "H#1–F#4": 0.5, "H#1–F#5": 0.67, "H#1–F#6": 0.46, "H#1–F#7": 0.8, "H#1–F#8": 0.61, "H#1–F#9": 0.65, "H#1–F#10": 0.56, "H#1–Ca#11": -0.17, "H#1–Ca#12": -0.11}, "by_method_cm⁻¹": {"r²SCAN": 454, "HSE06": 454, "PBEsol": 438, "RPBE": 453}, "methods'_range_as_%_of_their_mean": 3.5}], "light_atoms_in_r²SCAN": [{"atom": "H#1", "neighbours_Å": {"Y#2": 2.212, "F#3": 2.355, "F#4": 2.358, "F#5": 2.359, "F#6": 2.361, "F#7": 2.612, "F#8": 2.618, "F#9": 2.625, "F#10": 2.627, "Ca#11": 2.648, "Ca#12": 2.655, "Ca#13": 2.676}, "principal_axes": [{"axis": "0.03 -1.00 -0.01", "force_constant_eV/Å²": 4.15, "own_wavenumber_cm⁻¹": 1058, "quartiles_cm⁻¹": [1070, 1070, 1070]}, {"axis": "0.85 0.03 -0.52", "force_constant_eV/Å²": 3.68, "own_wavenumber_cm⁻¹": 997, "quartiles_cm⁻¹": [1020, 1020, 1020]}, {"axis": "0.52 0.00 0.85", "force_constant_eV/Å²": 3.61, "own_wavenumber_cm⁻¹": 986, "quartiles_cm⁻¹": [1010, 1010, 1010]}], "harmonic_zero_point_energy_saved_by_D_meV": 54}], "bonds_by_method_Å": {"H#1–Y#2": {"r²SCAN": 2.212, "HSE06": 2.216, "PBEsol": 2.229, "RPBE": 2.2}}, "host_crystal": {"primitive_cell_Å": ["2.7193 -2.7193 0.0000", "-2.7193 0.0000 -2.7193", "2.7193 2.7193 0.0000"], "supercell_matrices": {"72 sites": [[-2, -3, 0], [-2, -3, -3], [2, -1, 1]]}}, "run_times": ["r²SCAN relaxation, force constants and local modes, in VASP, in the small cell (73 atoms): 2,232 s on 16 vCPUs (Intel Xeon).", "HSE06 relaxation and displacements, in VASP, in the small cell (73 atoms): 3,444 s on 32 vCPUs (AMD EPYC).", "PBEsol relaxation and displacements, in VASP, in the small cell (73 atoms): 635 s on 16 vCPUs (AMD EPYC).", "RPBE relaxation and displacements, in VASP, in the small cell (73 atoms): 696 s on 16 vCPUs (AMD EPYC).", "r²SCAN single point at another spin, in VASP, in the small cell (73 atoms): 471 s on 16 vCPUs (AMD EPYC)."]}